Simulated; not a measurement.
{"film": "amorphous InGaZnO₄", "defect": "one F in place of an O", "series": "F atoms in place of O in amorphous InGaZnO₄, from site to site", "method": "Plane-wave PAW DFT in our DFT code, at the one k-point (¼, ¼, ¼) and at the film's own fixed lattice. r²SCAN found the structures, with the middle of a smooth cutoff at 330 eV in the searches and then at 540 eV. HSE06, DD-PBE0 and HISS are single points at those structures, at 510 eV. DD-PBE0 has 1/ε∞ = 0.276 of exact exchange, by the film's calculated ε∞, and HISS is a double range-separated hybrid. An even number of electrons was relaxed without spin, and then tested for a lower magnetic state in r²SCAN, but not in the hybrids. \"HSE06, relaxed\" is no single point, but has each structure converged again in HSE06. At each charge DFT relaxed starting structures about the site. Where a first round of those gave a form of the wanted sort, with an even number of electrons, a learned potential proposed more. The lowest form of that sort was taken, which needn't be the lowest in the cell. Where hops were searched, it then settled, step by step, into any lower minimum that it reaches with its charge kept, either over less than 0.2 eV or, if that minimum is no hop away, by a way no higher than its lowest hop. The film wasn't annealed about it. At +1 it's the ion F⁻ at the chosen O's site, or within 2.5 Å of it. At −1, r²SCAN searched for a form that traps two further electrons on metals, of which one lies within 4.2 Å of that site or of the ion. Where there is none, or the level (+1/−1) lies over the conduction edge, it's a shallow donor as far as this search shows, and any such trap is at most metastable. Its starts had the ion at or beside its site, so that form and level are for an ion that has had no time to diffuse away. Parting into a neutral vacancy and a distant ion is often lower, and is estimated apart, where both were calculated. That adds the vacancy's formation energy to that of the added ion that is its cell's lowest in r²SCAN, with no interaction or barrier. Charge 0 wasn't searched, since all three traps of one electron that we tested gave it to the band in a larger cell. A hop moves the defect by over 1.5 Å, or changes which anions are bonded to each other. It keeps its charge all the way, and in r²SCAN has a barrier back of at least 0.15 eV. Ways on which the charge leaves for a band weren't aimed at, and don't count. A move of under 2.5 Å counts only if the ion both loses a metal and gains one. Changing places with an O was hardly searched. A hop may only cross the void that it's in, and leaving that can take several times as much, so the lowest doesn't show how mobile it is. Its hops were aimed at places between the film's atoms. Most leave its own site vacant, though an O may move in. Those by way of a second vacancy, which may be far lower, weren't searched. A hop's barrier is r²SCAN's highest saddle over the start, with no zero-point energy or correction for images. Where it has several, those within 0.1 eV of that one were tested too, and some lower ones, as where its prefactor is large. Its rate adds the waiting time over any of them that lengthens the wait by a quarter or more in some method. An untested one may still be the slowest. A rate is along that one way, and counts no time in any minimum but the start. A hop's end may fall further. A single hop may be undone, so these aren't the activation energies of diffusion. Climbing-image nudged elastic bands (NEBs) ran towards the likeliest neighbouring minima. A saddle was sought at each hump, and any that converged was relaxed down both sides, until saddles, or NEBs with no hump, joined the two ends, or a few rounds had run. The lowest hops found are given, with each sort of end in turn. Rates are from harmonic transition-state theory with quantum modes and no thermal expansion, times Skodje and Truhlar's tunnelling factor for a parabolic barrier. A prefactor is one saddle's rate divided by exp(−barrier/kT), so it includes the zero-point energy, which the barrier leaves out. Every method's rate has r²SCAN's prefactor, in which any other mode within 15 cm⁻¹ of zero counts as 15. The modes are the whole cell's, at the lower cutoff. Structures and charges are r²SCAN's. A way that was still unjoined after a few rounds of NEBs was dropped, unless those put it under every joined hop, in which case more were run. In, Ga and Zn count as bonded to O, F or N within 2.65, 2.35 and 2.5 Å, and to Cl within 0.35 more. Two anions are bonded within 2.1 Å, or 2.3 with Cl. A metal's count of O leaves out an added O₂. Its bond to O is broken or made if it passes that length by 0.15 Å on both sides.", "film's_making": "The film is modelled by 8 cubic, periodic and stoichiometric cells of 168 atoms, with no surface and no hydrogen of their own. A learned potential cooled each from a melt, at 10 K/ps from 1,900 to 700 K, at no pressure. r²SCAN relaxed the cells to zero pressure, though a cube keeps a shear stress of about 1 GPa, and aged them: it put a vacancy (neutral, and +2) or a proton at each O, or a hydride beside each metal atom, relaxed, undid that and relaxed again, and kept any form that was over 0.04 eV lower with no O–O or metal–metal bond. A wider search can still find lower ones. A sputtered or ALD film isn't made so, and its structure may differ.", "known_errors": "At 14 sites of seven such defects in two compositions, r²SCAN's search was repeated with about twice the starts and paths. Two, of F and Cl in an O's place, found lower starts and hadn't ended. Of the others' 14 lowest barriers, eight stayed within 0.05 eV, and six fell, by 3 to 23%, so a lower hop is often missed. Converged again in cells four times as large, in r²SCAN at the lower cutoff, 13 barriers moved by 0.06 eV (root mean square; 4% of their mean), and one of them by about 20%. Another, which moves 26 atoms, didn't converge there. At the same structures, 94 r²SCAN barriers, none of them O₂'s, differed in VASP by 0.05 eV (root mean square; 4% of their mean), and the oxide ion's by 9%. Against the RPA at the same structures, 131 barriers of F, Cl, N₂ and the oxide ion differed by 8% in r²SCAN, 4% in HSE06, 5% in DD-PBE0 and 14% in HISS (root mean squares, over their mean of 1.3 eV). These defects' prefactors weren't tested, and nor was the harmonic approximation.", "lab_check": "We know of no measured barrier or rate that is surely this defect's, so these values are unchecked.", "cell": {"atoms": "In24 Ga24 Zn24 O96", "side_Å": 12.92, "film's_density_g/cm³": 5.84}, "site": "cell 3, site 145 (Ga2Zn), an O that was chosen at random, apart from its cell's others", "charges": [{"charge": "+1", "start": {"it_is": "a fluoride ion", "its_anions": [{"atom": "F", "its_metals_(and_how_many_O_each_has)": "Ga at 1.85 Å (4 O), Zn at 2.20 Å (4 O)", "Bader_charge_e": -0.78}]}, "search": "18 relaxations at neighbouring places, 12 NEBs and 11 saddles, some of which may be the same", "hops": [{"hop": "F moves to another place", "its_move_Å": 3.57, "its_metals": {"kept": "Zn", "lost": "Ga", "gained": "Zn3"}, "from_its_site_at_the_start_and_the_end_Å": [0.2, 3.5], "an_O_ends_within_1_Å_of_where_it_was": false, "saddles_on_the_way": 3, "film's_change": {"furthest_move": "F by 3.57 Å", "move_over_0.5_Å": "1 F, 7 O, 1 In, 2 Zn and 1 Ga", "bonds_broken": "1 In–O, 2 Ga–O and 2 Zn–O", "bonds_made": "1 In–O and 1 Ga–O"}, "saddle": {"its_unstable_mode_moves_most": "F", "its_anions": [{"atom": "F", "its_metals_(and_how_many_O_each_has)": "Zn at 1.90 Å (3 O), Zn at 2.46 Å (3 O)", "Bader_charge_e": -0.79}], "atoms_within_3.5_Å_of_the_moving_F_xyz": "F 0.00 0.00 0.00; Zn -0.60 1.37 1.17; Zn -0.85 1.22 -1.96; O -2.29 1.14 -0.69; O 0.90 1.44 -2.44; O 2.76 -0.46 -1.17; O -1.69 0.52 2.48; O 1.16 1.80 2.34; Ga -0.95 -2.67 1.45; Ga 1.77 -0.17 -2.67; O -1.49 -2.20 -1.86; In -3.06 -0.80 -1.06; O -2.65 -2.09 0.63", "imaginary_wavenumber_cm⁻¹": 91}, "end": {"it_is": "a fluoride ion", "its_anions": [{"atom": "F", "its_metals_(and_how_many_O_each_has)": "Zn at 2.04 Å (3 O), Zn at 2.11 Å (4 O), Zn at 2.13 Å (4 O), Zn at 2.37 Å (3 O)", "Bader_charge_e": -0.8}]}, "end_over_the_start_eV": {"r²SCAN": 0.28, "HSE06": 0.31, "DD-PBE0": 0.3, "HISS": 0.24, "HSE06, relaxed": 0.31}, "barrier_eV": {"r²SCAN": 1.16, "HSE06": 1.14, "DD-PBE0": 1.15, "HISS": 1.1, "HSE06, relaxed": 1.14}, "barrier's_range_across_methods": {"eV": 0.06, "percent_of_their_mean": 5}, "zero-point_change_eV": 0.0, "rates": {"100 °C": {"prefactor_THz": 190.0, "log10_of_the_rate_per_second": {"r²SCAN": -1.3, "HSE06": -1.1, "DD-PBE0": -1.2, "HISS": -0.6, "HSE06, relaxed": -1.1}, "range_in_decades": 0.8}, "250 °C": {"prefactor_THz": 220.0, "log10_of_the_rate_per_second": {"r²SCAN": 3.2, "HSE06": 3.4, "DD-PBE0": 3.3, "HISS": 3.8, "HSE06, relaxed": 3.4}, "range_in_decades": 0.6}, "400 °C": {"prefactor_THz": 240.0, "log10_of_the_rate_per_second": {"r²SCAN": 5.7, "HSE06": 5.8, "DD-PBE0": 5.8, "HISS": 6.2, "HSE06, relaxed": 5.9}, "range_in_decades": 0.4}}}], "barriers_of_the_other_hops_that_were_found,_in_r²SCAN_at_the_lower_cutoff_eV": [2.18, 2.93, 3.03, 3.16]}], "note_on_the_runs": "A run of rough relaxations has up to four, with the time of all and the steps of the longest.", "run_times": ["rough r²SCAN relaxations of a search, in our DFT code, 5 runs (168 atoms): 462 to 2,021 s each on 4 vCPUs (AMD EPYC, Intel Xeon).", "rough r²SCAN bands, with their saddles and descents, in our DFT code, 12 runs (168 atoms): 452 to 4,910 s each on 4 vCPUs (AMD EPYC, Intel Xeon).", "r²SCAN saddle search and single point, in our DFT code (168 atoms): 539 s on 8 vCPUs (Intel Xeon).", "single points in HSE06, DD-PBE0, HISS, with the search for lower states, in our DFT code, 2 runs (168 atoms): 43 to 45 s each on one H100.", "HSE06 saddle search and single point, in our DFT code (168 atoms): 29 s on one H100.", "r²SCAN relaxation and single point, in our DFT code (168 atoms): 169 s on 8 vCPUs (AMD EPYC).", "HSE06 relaxation and single point, in our DFT code (168 atoms): 25 s on one H100.", "the whole cell's rough r²SCAN force constants, by finite differences, in our DFT code, 2 runs (168 atoms): 203 to 207 s each on one H100."]}